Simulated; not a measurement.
{"property": "nucleation of a metal on a surface: a small cluster, flat against heaped", "metal": "Pd", "atoms": 3, "substrate": "β-Si₃N₄(10-10) with 4.5 NH₂ and 4.5 NH per nm²", "series": ["Pd clusters on β-Si₃N₄(10-10) with 4.5 NH₂ and 4.5 NH per nm², by the number of atoms", "Clusters of 3 atoms on β-Si₃N₄(10-10) with 4.5 NH₂ and 4.5 NH per nm², by the metal", "Clusters of 3 Pd atoms, by the substrate"], "slab": "The slab was cut from the bulk crystal, with six planes of Si. Its lowest layers are held at the bulk's places, and their cut bonds are capped with H. Its top was annealed with the learned potential PET-MAD-S 1.6, and r²SCAN+rVV10 then chose among several forms. Its cell has 120 atoms.", "method": "Plane-wave PAW DFT, with a dipole correction, a 2×2 k-mesh and 0.03 eV of Gaussian smearing, from which the energies are extrapolated to none. r²SCAN+rVV10 (cutoff 510 eV) chose the structures. PBEsol (510 eV) and rev-vdW-DF2 (510 eV) relaxed those again wherever they give a value, with no wider search. All are on r²SCAN+rVV10's lattice. In the DFT code each final energy had a search for lower electronic states with collinear spins, which doesn't try every magnetic order. There is no spin–orbit, zero-point or thermal term, and no vibrations were calculated. The free atom is in each method's lowest state, which needn't be the real atom's.", "search": "The learned potentials PET-MAD-S v1.6.0 and PET-OMat-S v1.0.0 (with D3) and a third one relaxed 434 random, grown and altered starts, some of them as deep as the lone adatom, and any that split or came within 4.3 Å of its periodic image was dropped. r²SCAN+rVV10 at 450 eV on a 1×1 k-mesh shifted off Γ began to relax 38 of their low structures, and went on with 11, of which 4 had the full settings. A potential also chose some of the relaxations' steps, but every structure here ends on DFT's own forces (at most 0.06 eV/Å, or 0.08 in the other relaxed methods).", "definitions": "A cluster is heaped if an atom sits on top of others, or stands over 1.2 Å above one and clearly further from the slab, so an upright one counts. Any other is called flat, and can be tilted, puckered or even three-dimensional. Either may be a saddle. One under which a bond of the slab has parted counts apart, as reacted. Reactions, alloying and defects weren't searched for. But for their difference, the energies are of the lower of flat and heaped, and a positive binding is a gain.", "known_errors": "This method missed our own marks against measurements. In r²SCAN+rVV10, dimers' binding on metals had a median error of 47% (0.09 eV; always guessing the measured median gives 34%), too strong in 6 of 14, with the right sign in 10 of 11 changes over 0.1 eV. Lone atoms' binding, nearly all on metals, had a median error of 26% (0.53 eV; always guessing the measured median gives 15%), too strong in 21 of 26, with the right sign in 48 of 62 changes over 0.1 eV. Whether the flat cluster of six is the lower gave the observed wetting in 50 of 59 pairs, and wrongly said 'wets' in 9 and 'does not wet' in 0, while guessing that metals alone are wetted gets 50. No nitride, silica or passivated face was among these. A search of twice the effort from another seed, on 25 random pairs of this sort, ended over 0.1 eV lower for 8 of 129 structures and as much higher for 1 (by at most 1.2 eV, or 11% of that one's binding against free atoms). It found 6 forms that the first hadn't, and missed 3. With a denser mesh (and a metal one layer thicker) or a wider sheet, the binding per atom of 12 clusters of four against free atoms moved by at most 0.09 eV (2%). Heaped less flat moved by at most 0.11 eV (10% of its mean size), but for one case whose new search missed the lowest heap, by 2.0 eV.", "doubts": ["Bulk Pd is magnetic in r²SCAN+rVV10, which the real metal isn't.", "Some of these results are doubtful; see the notes after them."], "note": "Its flat form's atoms differ in height by 0.9 Å, so that form isn't a level layer.", "energies_eV": {"heaped less flat, for the whole cluster (positive if flat is lower)": {"r²SCAN+rVV10": 0.02, "PBEsol": -0.12, "rev-vdW-DF2": -0.21}, "binding per atom, against lone adatoms": {"r²SCAN+rVV10": 0.52, "PBEsol": 0.36, "rev-vdW-DF2": 0.51}, "binding of the last atom, against a lone adatom": {"r²SCAN+rVV10": 1.06, "PBEsol": 0.76, "rev-vdW-DF2": 1.06}, "energy per atom over the bulk metal": {"r²SCAN+rVV10": 2.04, "PBEsol": 2.0, "rev-vdW-DF2": 1.84}, "binding per atom, against free atoms": {"r²SCAN+rVV10": 2.4, "PBEsol": 2.44, "rev-vdW-DF2": 2.18}}, "agreement_on_the_sign": {"heaped less flat, for the whole cluster (positive if flat is lower)": "too close to tell, as a value is within 0.05 eV of zero", "binding per atom, against lone adatoms": "all 3 methods agree"}, "structures_in_r²SCAN+rVV10": {"surface_cell_ang": [[11.56, 0.0], [-1.57, 11.45]], "flat": {"shape": "planar", "raised_atoms": 0, "distances_between_neighbours_ang": [2.55, 2.59, 2.64], "each_atom's_nearest_in_the_slab_ang": ["H 2.18, N 2.22, N 2.43", "H 2.33, N 2.38, H 2.45", "H 2.28, N 2.30"], "heights_over_the_clean_slab's_highest_atom_but_H_ang": [-0.47, 0.44, 0.47], "largest_move_of_a_slab_atom_but_H_ang": 0.45, "bader_charge_e": -0.18, "atoms'_Hirshfeld_moments_muB": [0.8, 0.4, 0.5], "moment_of_the_cell_muB": 2.0, "highest_filled_and_lowest_empty_level_on_the_mesh_from_the_vacuum_eV": [-3.77, -3.02], "binding_within_the_cluster_lifted_off_and_frozen_eV": 4.1, "binding_of_that_frozen_cluster_to_the_slab_eV": 3.11, "distance_to_its_periodic_image_ang": 9.1, "atoms_from_its_middle_ang": ["Pd 0.94 -1.02 -0.62", "Pd 0.44 1.40 0.29", "Pd -1.38 -0.38 0.32"], "nearest_slab_atoms_ang": ["H -0.48 0.26 -1.66", "N 0.10 -0.11 -2.45", "N -3.16 -1.77 -0.09", "H 2.77 1.24 0.15", "N 1.47 3.52 -0.11", "N 2.33 -2.04 -2.34", "H -1.95 1.50 -1.43", "H -2.83 -2.65 0.30", "H 2.92 -2.63 -1.75", "H 0.79 4.17 0.28", "H -0.80 -3.11 0.34", "H 2.33 3.56 0.42", "H -4.05 -1.49 0.33", "N 0.62 2.69 -2.63", "Si -3.28 -1.85 -1.83", "Si 1.17 1.11 -3.06", "N 2.80 0.76 -2.63", "N 3.70 1.53 -0.18", "Si -0.80 -1.21 -3.42", "N -1.71 -2.26 -2.41"]}, "heaped": {"shape": "planar", "raised_atoms": 1, "distances_between_neighbours_ang": [2.44, 2.44, 2.69], "each_atom's_nearest_in_the_slab_ang": ["N 2.28, H 2.50, H 2.52", "N 2.17, H 2.46, N 2.49", "N 3.70"], "heights_over_the_clean_slab's_highest_atom_but_H_ang": [0.71, -0.02, 2.3], "largest_move_of_a_slab_atom_but_H_ang": 0.65, "bader_charge_e": -0.26, "atoms'_Hirshfeld_moments_muB": [0.0, 0.0, 0.0], "moment_of_the_cell_muB": 0.0, "highest_filled_and_lowest_empty_level_on_the_mesh_from_the_vacuum_eV": [-4.03, -3.33], "binding_within_the_cluster_lifted_off_and_frozen_eV": 4.15, "binding_of_that_frozen_cluster_to_the_slab_eV": 3.04, "distance_to_its_periodic_image_ang": 10.1, "atoms_from_its_middle_ang": ["Pd -0.97 -1.11 -0.29", "Pd 0.72 0.84 -1.02", "Pd 0.25 0.27 1.31"], "nearest_slab_atoms_ang": ["N 2.15 2.47 -0.98", "N -2.41 -2.75 -0.98", "H -1.33 0.34 -2.29", "N 1.25 1.48 -3.36", "H 0.56 -1.31 -2.28", "H 1.73 3.25 -0.50", "H 2.99 2.15 -0.51", "H -2.03 -3.60 -0.56", "H -3.30 -2.50 -0.55", "H -0.40 3.48 -0.63", "H 3.50 0.08 -0.62", "Si 2.33 2.69 -2.73", "N 0.77 -1.31 -3.28", "N -1.44 0.62 -3.27", "Si 1.81 -0.11 -3.88", "Si -0.39 1.82 -3.87", "H -0.13 -4.29 -0.50", "H -4.25 -0.71 -0.50"]}}, "lone_adatom": {"binding_against_the_free_atom_eV": {"r²SCAN+rVV10": 1.88, "PBEsol": 2.08, "rev-vdW-DF2": 1.67}, "in_r²SCAN+rVV10": {"each_atom's_nearest_in_the_slab_ang": ["H 2.08, N 2.22, N 2.25"], "heights_over_the_clean_slab's_highest_atom_but_H_ang": [-0.49], "largest_move_of_a_slab_atom_but_H_ang": 0.54, "bader_charge_e": -0.09, "atoms'_Hirshfeld_moments_muB": [0.0], "moment_of_the_cell_muB": 0.0, "highest_filled_and_lowest_empty_level_on_the_mesh_from_the_vacuum_eV": [-3.41, -1.18]}}, "free_atom's_unpaired_electrons": {"r²SCAN+rVV10": 0.0, "PBEsol": 0.0, "rev-vdW-DF2": 0.0, "HSE06+D3(BJ)": 0.0}, "bulk_metal_cohesive_energy_eV": {"r²SCAN+rVV10": 4.44, "PBEsol": 4.44, "rev-vdW-DF2": 4.02}, "clean_slab_in_r²SCAN+rVV10": {"band_edges_from_the_vacuum_on_a_2x2_mesh_through_Gamma_eV": [-4.8, -0.71]}, "other_runs": "Those of the lone adatom, the clean slab and the other references are in this pair's record of two atoms, and each smaller cluster's in its own.", "notes_on_the_results": {"doubts": ["Under the lone adatom, a slab atom over 4.5 Å away moved by 1.4 Å, so its energy may include a change of the surface itself.", "Under the heaped cluster, a slab atom over 4.5 Å away moved by 1.3 Å, so its energy may include a change of the surface itself."]}, "run_times": ["relaxations with a learned potential, and not DFT, 4 runs (123 atoms): 1 to 29 s each on one shared H100.", "search for a cluster's structures on the learned potential PET-MAD-S v1.6.0 (123 atoms): 973 s on 8 vCPUs (AMD EPYC).", "search for a cluster's structures on the learned potential PET-OMat-S v1.0.0 (123 atoms): 634 s on 8 vCPUs (Intel Xeon).", "r²SCAN+rVV10 points of a first look at a cluster, in the DFT code, 9 runs (123 atoms): 12 to 21 s each on one H100.", "r²SCAN+rVV10 points of a first look at a cluster (first steps chosen on PET-MAD-S v1.6.0, corrected to them), in the DFT code, 13 runs (123 atoms): 21 to 32 s each on one H100.", "r²SCAN+rVV10 points of a first look at a cluster (first steps chosen on PET-OMat-S v1.0.0, corrected to them), in the DFT code, 15 runs (123 atoms): 18 to 29 s each on one H100.", "r²SCAN+rVV10 points that relax a cluster, in the DFT code, 4 runs (123 atoms): 10 to 17 s each on one H100.", "r²SCAN+rVV10 points that relax a cluster (first steps chosen on PET-MAD-S v1.6.0, corrected to them), in the DFT code, 3 runs (123 atoms): 20 to 31 s each on one H100.", "r²SCAN+rVV10 points that relax a cluster, with the search for lower states, in the DFT code, 3 runs (123 atoms): 33 to 42 s each on one H100.", "r²SCAN+rVV10 points that relax a cluster, with the search for lower states (first steps chosen on PET-MAD-S v1.6.0, corrected to them), in the DFT code (123 atoms): 33 s on one H100.", "search for a cluster's structures at the lone adatom's depth, on the learned potential PET-MAD-S v1.6.0, 3 runs (123 atoms): 188 to 241 s each on 16 vCPUs (Intel Xeon).", "search for a cluster's structures at the lone adatom's depth, on the learned potential PET-OMat-S v1.0.0, 3 runs (123 atoms): 177 to 268 s each on 16 vCPUs (AMD EPYC, Intel Xeon).", "r²SCAN+rVV10 points that relax a cluster (first steps chosen on PET-OMat-S v1.0.0, corrected to them), in the DFT code, 3 runs (123 atoms): 15 to 24 s each on one H100.", "PBEsol points that relax a cluster, with the search for lower states, in the DFT code, 2 runs (123 atoms): 25 to 33 s each on one H100.", "rev-vdW-DF2 points that relax a cluster, with the search for lower states, in the DFT code, 2 runs (123 atoms): 26 to 39 s each on one H100.", "r²SCAN+rVV10 single points of a cluster lifted off its slab, with the search for lower states, in the DFT code, 2 runs (3 atoms): 18 s each on one H100."]}